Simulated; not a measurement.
{"series": "The size of B on a site of C in crystals with a gap, at the charge 0", "what_changes": "the host", "about": "These values are gathered from the members' own records, and the series may have further members that aren't given here. A pair of members is compared in the methods that have both. The methods disagree on it if two put it in opposite orders, each by more than any stated margin, and it's otherwise too close to tell if one is within that margin. Signs are counted likewise. A percentage is null where the mean size is within the margin. Agreement between methods doesn't show that they're right.", "quantities": [{"quantity": "the relaxation volume, in Å³", "methods_and_checks": ["Plane-wave PAW DFT, from supercells' stresses, with each method on its own lattice. Against measurements, and as a share of their mean size, HSE06 missed the volumes of 12 dopants in Si, Ge, GaAs and diamond by 20% on average, the pressure shifts of 16 levels in Si, Ge, GaAs and InP by 19%, and the traceless dipoles of 6 defects in Si and diamond by 26%, with every clear sign right. Most of those levels' shifts are largely the band's own. No other host was checked, and so no oxide or nitride."], "members": [{"member": "3C-SiC", "HSE06": 4.8, "DD-r²SCAN": 4.9, "r²SCAN": 4.9}, {"member": "4H-SiC", "HSE06": 4.8, "DD-r²SCAN": 4.8, "r²SCAN": 4.8}], "agreement": {"margin": 0.7, "all methods": {"on_each_member's_sign": {"agree": 2, "disagree": 0}, "on_each_pair's_order": {"agree": 0, "disagree": 0, "too_close_to_tell": 1}}, "DD-r²SCAN against HSE06": {"on_each_member's_sign": {"agree": 2, "disagree": 0}, "on_each_pair's_order": {"agree": 0, "disagree": 0, "too_close_to_tell": 1}, "mean_difference": 0.05, "mean_absolute_difference_as_percent_of_the_mean_size": 1.0, "mean_absolute_difference_in_changes_between_members_as_percent_of_their_mean_size": null}, "r²SCAN against HSE06": {"on_each_member's_sign": {"agree": 2, "disagree": 0}, "on_each_pair's_order": {"agree": 0, "disagree": 0, "too_close_to_tell": 1}, "mean_difference": 0.05, "mean_absolute_difference_as_percent_of_the_mean_size": 1.0, "mean_absolute_difference_in_changes_between_members_as_percent_of_their_mean_size": null}}}]}